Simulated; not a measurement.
{"property": "how strain changes a point defect's energies", "host": "zinc-blende GaAs", "formula": "GaAs", "defect": "Be on a site of Ga paired with O on a site of As", "symbol": "Be_Ga–O_As", "method": "Plane-wave PAW DFT, in a supercell of 256 sites with one k-point away from Γ, Gaussian smearing of 0.01 eV and no symmetry, at 0 K and without vibrations, dispersion or spin–orbit coupling. Each charge starts from its own lowest site, structure and spin, which a search of many sites, rebonded shapes and random moves had found in r²SCAN and HSE06, without strain and with an older build. HSE06 relaxed the atoms to 0.005 eV/Å without strain, and to 0.01 at each strain of the series. DD-r²SCAN and r²SCAN each moved the atoms again, without strain. Each method has its own lattice and elastic constants, and its cutoff's middle is 510 eV in HSE06, 570 eV in DD-r²SCAN and 570 eV in r²SCAN. DD-r²SCAN is a dielectric-dependent global hybrid on r²SCAN, whose 8.6% of exact exchange is the inverse of r²SCAN's optical permittivity. G₀W₀ gives only the slope of the host's gap, on r²SCAN's orbitals and lattice and among 6×6×6 k-points, and warned that its gap or screening isn't converged. Each relaxed cell was searched for lower electronic states. A strained one starts from the unstrained structure and magnetic order, so another form may come lower under strain. Dipoles come from the stress less the perfect supercell's, averaged over the defect's own symmetry.", "known_error": "Against measurements, and as a share of their mean size, HSE06 missed the volumes of 12 dopants in Si, Ge, GaAs and diamond by 20% on average, the pressure shifts of 16 levels in Si, Ge, GaAs and InP by 19%, and the traceless dipoles of 6 defects in Si and diamond by 26%, with every clear sign right. Most of those levels' shifts are largely the band's own. No other host was checked, and so no oxide or nitride.", "definitions": "Strain and stress are positive in tension. The conventional cell's a lies along x and its b in the plane of x and y, and tensors are listed as xx, yy, zz, yz, xz and xy. The elastic dipole is minus the formation energy's slope in the strain, with the atoms' chemical potentials fixed. The relaxation volume is that energy's slope in the pressure, where 1 Å³ is 6.24 meV/GPa. It's the crystal's change of volume at a fixed number of sites. An atom's listed neighbours are only its nearest, and may leave out bonds that are over about a tenth longer. Under biaxial strain the crystal is a film on the named plane with a free face, and under uniaxial stress a bar along the named direction with free sides, both by linear elasticity. Slopes are for the printed orientation under each equivalent plane or direction. The series takes at each sign the one that lowers the energy most, as if the defect could turn.", "notes": ["By the search it can also take the charge -2, at which it wasn't strained."], "host_crystal": {"space_group": "F-43m", "a_b_c_Å": {"HSE06": [5.683, 5.683, 5.683], "DD-r²SCAN": [5.658, 5.658, 5.658], "r²SCAN": [5.668, 5.668, 5.668]}, "volume_per_atom_Å3": {"HSE06": 22.95, "DD-r²SCAN": 22.64, "r²SCAN": 22.76}, "bulk_modulus_GPa": {"HSE06": 72, "DD-r²SCAN": 75, "r²SCAN": 72}, "elastic_constants_in_HSE06_GPa": {"C11": 117, "C12": 50, "C44": 60}, "band_gap_eV": {"HSE06": 1.29, "DD-r²SCAN": 1.4, "r²SCAN": 0.96}, "gap_under_pressure_meV_per_GPa": {"HSE06": 118.0, "DD-r²SCAN": 113.3, "r²SCAN": 110.7, "G₀W₀": 123.9}}, "states": [{"charge": 0, "net_spin_μB": 0, "structure_in_HSE06": {"point_group_within_0.04_Å": "3m", "in_words": "One Be has 3 As at 2.21 Å, and lies 0.56 Å from a site of Ga, which in the perfect crystal has 4 neighbours at a mean 2.46 Å. One O has 3 Ga at 2.00 Å, and lies 0.56 Å from a site of As, which in the perfect crystal has 4 neighbours at a mean 2.46 Å. The host's other largest moves are Ga by 0.34 Å, Ga by 0.34 Å and Ga by 0.34 Å.", "nearest_atoms_Å": ["O 1.03 1.03 -1.03", "Be -1.03 -1.03 1.03", "Ga -0.42 2.01 -2.01", "Ga 2.01 2.01 0.42", "Ga 2.01 -0.42 -2.01", "As -2.08 -2.08 -0.60", "As 0.60 -2.08 2.08", "As -2.08 0.60 2.08"]}, "Bader_charges_and_volumes_in_HSE06": "Be +1.56 e and 3.4 Å³; O -1.31 e and 17.9 Å³; the perfect host's As -0.81 e and 29.4 Å³; the perfect host's Ga +0.81 e and 16.5 Å³", "elastic_dipole_eV": {"HSE06": [-11.5, -11.5, -11.5, -4.5, -4.5, 4.5], "DD-r²SCAN": [-11.6, -11.6, -11.6, -4.4, -4.4, 4.4], "r²SCAN": [-11.3, -11.3, -11.3, -4.2, -4.2, 4.2]}, "relaxation_volume_Å3": {"HSE06": -25.6, "DD-r²SCAN": -24.8, "r²SCAN": -25.0}, "slopes_of_the_formation_energy": {"meV_per_%_of_biaxial_strain": {"(0 0 1), (0 1 0), (1 0 0)": {"HSE06": 132, "DD-r²SCAN": 133, "r²SCAN": 129}}, "meV_per_%_of_strain_under_uniaxial_stress": {"[1 1 0], [1 0 -1], [0 1 -1]": {"HSE06": 19, "DD-r²SCAN": 21, "r²SCAN": 21}, "[1 -1 0], [0 1 1], [1 0 1]": {"HSE06": 111, "DD-r²SCAN": 110, "r²SCAN": 106}}}}], "agreement_of_the_methods": "Each of the defect's volumes and slopes has 3 methods. Of the 4 that aren't close to zero, they agree on every sign, and their range is a median 3% of the largest size.", "series_in_HSE06": {"hydrostatic_pressure": {"volume_change_%": [-1.5, 0.0, 1.5], "pressure_GPa": [1.12, 0.0, -1.04], "band_gap_eV": [1.413, 1.285, 1.158], "charge_0": {"change_in_formation_energy_meV": [-178, 0, 167], "mean_distance_from_Be_to_its_3_nearest_As_Å": [2.197, 2.208, 2.22], "mean_distance_from_O_to_its_3_nearest_Ga_Å": [1.995, 2.003, 2.011]}}, "biaxial_strain_on_(0 0 1)_unless_another_is_named": {"strain_%": [-2.0, -1.0, 0.0, 1.0, 2.0], "stress_GPa": [-2.67, -1.29, 0.0, 1.2, 2.32], "volume_change_per_unit_strain": 1.15, "band_gap_eV": [1.393, 1.343, 1.285, 1.115, 0.947], "charge_0": {"change_in_formation_energy_meV": [-295, -140, 0, 125, 237], "mean_distance_from_Be_to_its_3_nearest_As_Å": [2.191, 2.2, 2.208, 2.217, 2.226], "mean_distance_from_O_to_its_3_nearest_Ga_Å": [1.991, 1.996, 2.003, 2.008, 2.015]}}, "uniaxial_stress_along_[1 1 0]_unless_another_is_named": {"strain_%": [-1.0, 0.0, 1.0], "stress_GPa": [-1.25, 0.0, 1.19], "volume_change_per_unit_strain": 0.56, "band_gap_eV": [1.271, 1.285, 1.201], "charge_0": {"direction": ["[1 -1 0]", null, "[1 1 0]"], "change_in_formation_energy_meV": [-113, 0, 15], "mean_distance_from_Be_to_its_3_nearest_As_Å": [2.202, 2.208, 2.21], "mean_distance_from_O_to_its_3_nearest_Ga_Å": [1.997, 2.003, 2.002]}}}, "run_times": ["HSE06 relaxation and search for lower states of the perfect supercell, in the DFT code (256 atoms): 126 s on one H200.", "HSE06 relaxation and search for lower states, in the DFT code (256 atoms): 139 s on one H100.", "HSE06 relaxations and searches for lower states under strain of the perfect supercell, in the DFT code (256 atoms): 252 s on one H100.", "HSE06 relaxations and searches for lower states under strain of the perfect supercell, in the DFT code, 3 runs (256 atoms): 242 to 459 s each on one H200.", "HSE06 relaxations and searches for lower states under strain, in the DFT code (256 atoms): 1,026 s on one H100.", "DD-r²SCAN relaxation and search for lower states of the perfect supercell, in the DFT code (256 atoms): 180 s on one H100.", "DD-r²SCAN relaxation and search for lower states, in the DFT code (256 atoms): 168 s on one H100.", "r²SCAN relaxation and search for lower states of the perfect supercell, in the DFT code (256 atoms): 332 s on 32 vCPUs (AMD EPYC).", "r²SCAN relaxation and search for lower states, in the DFT code (256 atoms): 766 s on 32 vCPUs (AMD EPYC 9755)."]}